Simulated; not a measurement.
{"material": "R-3m RbNdO₂(10-14) on F-43m CdTe(110)", "family": "junctions of semiconductors and insulators", "design": {"substrate": "CdTe", "film": "RbNdO2", "fit": 1}, "method": "One abrupt interface between two stoichiometric slabs in vacuum, at 0 K, with the film strained to the substrate. Indices are on the axes of each space group's standard setting. Each crystal was relaxed beforehand in r²SCAN+rVV10 in VASP. The learned potential PET-MAD ranked its faces and endings, and with D3 chose the arrangement, and but for magnetic metals and some other magnets set the film's thinning and inner displacements and each slab's far face, which DFT holds as they are. r²SCAN+rVV10 in our DFT code (PAW, 480 eV, dipole correction) relaxed up to 6 Å on each side of the interface, and the same atoms of each slab alone, for up to three pairs of endings. The values are those of the pair with the highest work of separation less the cost of its two cuts, which is the potential's less what the bare slabs gain in DFT. Band edges are those of the unstrained bulk crystals in HSE06, plus any spin–orbit shift from r²SCAN in VASP, lined up by the atoms' potentials in each slab's middle, and followed to the interface along any field there.", "check_against_measurements": {"summary": "The valence offsets were compared with published measurements on 103 pairs, whatever face was measured, and the conduction offsets on 40, many of them derived from measured gaps. They were 0.91 and 0.93 eV off (root mean square). Half of the valence offsets were within 0.38 eV, but 19 missed by over 1 eV, and the worst by 3.9 eV. Sorted afterwards, those with a face that is said to be made neutral by a partly filled plane, or with a warning of a field, did no better than predicting no change, and those with a gap of over 6 eV were about 1.2 eV off. The work and the dipole are unchecked. About a fifth of the library was added after this comparison: most of its magnets, ordered alloys and semimetals, every crystal of over 24 atoms, and those with Pr, Nd or a noble gas.", "properties": {"valence offset": {"bar": "missed, with a mean error in a change of 0.92 eV, against a bar of 0.35 and 1.76 for predicting no change", "least_change_taken_as_resolved": "0.95 eV"}, "conduction offset": {"bar": "missed, with a mean error in a change of 0.70 eV, against a bar of 0.35 and 1.42 for predicting no change", "least_change_taken_as_resolved": "0.95 eV"}}}, "known_limit": "Our DFT code often warns that a k-mesh, which is shifted off Γ, lacks the crystal's symmetry. For 107 bulk crystals with that warning, the HSE06 gaps were within 0.1 eV of VASP's. Its effect on the slabs is untested.", "warnings": ["The 4f electrons of Nd are held in the core, as for a trivalent atom, by pslibrary's PAW files with an added f projector that was set by agreement with VASP.", "In real RbNdO₂, 4f levels can lie inside this gap, which may then be narrower by half an eV or more, and neither code has them.", "Nothing tests how far the two crystals would react in time, or whether this interface could be grown. Other faces, endings or oxygen contents can give very different values."], "substrate": {"formula": "CdTe", "space_group": "F-43m", "lattice_lengths_A": [6.527, 6.527, 6.527], "face": "(110)", "cells_in_the_ending": 1, "outer_planes_before_relaxing": "CdTe, CdTe at 2.3 Å", "on_the_relaxed_bare_face": "each element's outermost atom lies at a depth of 0.0 Å for Te and 0.8 Å for Cd", "hse06_gap_eV": 1.29, "r2scan_rvv10_gap_without_spin_orbit_coupling_eV": 1.17, "spin_orbit_coupling_included": true, "bare_ionisation_energy_eV": 5.45, "bare_electron_affinity_eV": 4.16}, "film": {"formula": "RbNdO2", "space_group": "R-3m", "lattice_lengths_A": [3.634, 3.634, 19.558], "face": "(10-14)", "cells_in_the_ending": 1, "outer_planes_before_relaxing": "RbNdO, O at 0.5 Å, RbNdO at 2.8 Å", "on_the_relaxed_bare_face": "each element's outermost atom lies at a depth of 0.0 Å for Rb, 0.2 Å for O and 0.3 Å for Nd", "note": "The lattice lengths are the unstrained crystal's, and the bare levels the strained film's.", "hse06_gap_eV": 4.79, "r2scan_rvv10_gap_without_spin_orbit_coupling_eV": 3.8, "spin_orbit_coupling_included": true, "bare_ionisation_energy_eV": 4.95, "bare_electron_affinity_eV": 0.16}, "fit": "3 cells of RbNdO₂(10-14) on 3 of CdTe(110), with [20-2-1] along [1-1-2], in 90.4 Å² and 144 atoms; the film is strained by +3.7% and +3.1% in the plane and −2.4% along its normal", "values": {"valence_offset_eV": -1.14, "conduction_offset_eV": 2.36, "work_of_separation_J_per_m2": 0.41, "shortest_distance_across_A": 2.13, "interface_dipole_eV": -1.64, "alignment": "straddling (type I), with the lower conduction edge in CdTe and the higher valence edge in CdTe"}, "standard_errors": {}, "definitions": {"valence_offset_eV": "The film's valence edge less the substrate's.", "conduction_offset_eV": "The film's conduction edge less the substrate's.", "work_of_separation_J_per_m2": "The energy to part the interface into two relaxed slabs, with the film still strained.", "shortest_distance_across_A": "The shortest distance between an atom of the substrate and one of the film.", "interface_dipole_eV": "How far joining raises the film's levels against the substrate's, from where a common vacuum level puts them."}, "search": ["the learned potential PET-MAD, with D3's dispersion, relaxed 32 placings, and has a work of separation of 0.48 J/m² for this one", "CdTe ends, before relaxing and in one cell of its face, in CdTe, CdTe at 2.3 Å", "RbNdO₂ ends, before relaxing and in one cell of its face, in RbNdO, O at 0.5 Å, RbNdO at 2.8 Å", "the potential has no spin, and was given La in place of Nd"], "other_endings": [], "bonding": "shortest distance across 2.13 Å (O–Cd, the film's atom first); contacts within 1.17 times their covalent radii and 0.7 Å of both atoms' shortest: O–Cd 1.1 per nm² at 2.13 Å, Rb–Te 3.3 per nm² at 3.49–3.77 Å, Nd–Te 3.3 per nm² at 3.53–3.95 Å, Rb–Cd 1.1 per nm² at 4.10 Å", "structure": {"cell_A": [[4.615, 6.527, 0.0], [-9.23, 6.527, 0.0], [0.0, 0.0, 53.76]], "symbols": "Cd Te Cd Te Cd Te Cd Te Cd Te Cd Te Cd Te Cd Te Cd Te Cd Te Cd Te Cd Te Cd Te Cd Te Cd Te Cd Te Cd Te Cd Te Cd Te Cd Te Cd Te Cd Te Cd Te Cd Te Cd Te Cd Te Cd Te Cd Te Cd Te Cd Te O Rb Nd O O Rb Nd O O Rb Nd O O Rb Nd O O Rb Nd O O Rb Nd O O Rb Nd O O Rb Nd O O Rb Nd O O Rb Nd O O Rb Nd O O Rb Nd O O Rb Nd O O Rb Nd O O Rb Nd O O Rb Nd O O Rb Nd O O Rb Nd O O Rb Nd O O Rb Nd O O Rb Nd O", "substrate_atoms": 60, "positions_from_the_learned_potential_A": [[-2.31, 10.26, 7.7], [-4.62, 11.57, 6.89], [-4.62, 6.46, 9.31], [-2.31, 8.11, 9.44], [-2.31, 9.79, 11.7], [-4.62, 11.42, 11.7], [-4.62, 13.05, 14.01], [-2.31, 8.16, 14.01], [-2.31, 9.79, 16.32], [-4.62, 11.42, 16.32], [-4.62, 6.53, 18.63], [-2.31, 8.16, 18.63], [-2.31, 9.79, 20.93], [-4.62, 11.42, 20.93], [-4.62, 6.53, 23.24], [-2.31, 8.16, 23.24], [-2.19, 9.65, 25.58], [-4.57, 11.29, 25.49], [-4.66, 7.07, 27.16], [-2.34, 8.29, 28.0], [2.3, 3.73, 7.7], [-0.0, 5.04, 6.89], [-4.62, 12.99, 9.31], [-6.93, 8.11, 9.44], [2.31, 3.26, 11.7], [0.0, 4.9, 11.7], [0.0, 6.53, 14.01], [-6.92, 8.16, 14.01], [2.31, 3.26, 16.32], [0.0, 4.9, 16.32], [0.0, 0.0, 18.63], [-6.92, 8.16, 18.63], [-6.92, 9.79, 20.93], [0.0, 4.9, 20.93], [0.0, 0.0, 23.24], [-6.92, 8.16, 23.24], [2.2, 3.36, 25.47], [-0.01, 5.07, 25.74], [-0.16, 0.48, 27.04], [-7.06, 8.29, 27.85], [-2.31, 3.73, 7.7], [-4.62, 5.04, 6.89], [-0.0, 6.46, 9.31], [2.3, 8.11, 9.44], [-2.31, 3.26, 11.7], [-4.62, 4.9, 11.7], [-4.62, 6.53, 14.01], [2.31, 8.16, 14.01], [-2.31, 3.26, 16.32], [-4.62, 4.9, 16.32], [0.0, 6.53, 18.63], [2.31, 8.16, 18.63], [-2.31, 3.26, 20.93], [-4.62, 4.9, 20.93], [0.0, 6.53, 23.24], [2.31, 8.16, 23.24], [-2.22, 3.32, 25.5], [-4.6, 4.87, 25.52], [0.05, 6.5, 28.24], [-2.35, 1.86, 27.93], [1.18, 7.78, 46.69], [-1.8, 6.82, 46.87], [-4.14, 3.51, 46.57], [-1.63, 3.8, 46.42], [-3.96, 3.77, 44.26], [0.78, 7.21, 44.01], [-1.47, 4.02, 44.08], [0.97, 4.21, 43.86], [-1.33, 4.17, 41.59], [-4.3, 3.3, 41.39], [-2.0, 6.57, 41.39], [0.41, 6.78, 41.19], [-1.86, 6.7, 39.01], [-1.75, 3.65, 38.81], [0.55, 6.92, 38.81], [2.96, 7.13, 38.61], [0.7, 7.04, 36.42], [-2.27, 6.17, 36.22], [0.03, 9.44, 36.22], [-2.18, 3.12, 36.02], [0.15, 9.62, 33.78], [0.34, 6.61, 33.45], [-2.01, 3.31, 33.54], [0.43, 3.52, 33.27], [-1.88, 3.62, 31.26], [-0.01, 9.31, 30.68], [0.56, 3.56, 30.86], [-0.07, 5.96, 30.33], [-4.97, 12.13, 46.69], [1.28, 4.65, 46.87], [-1.06, 1.34, 46.57], [-7.78, 8.15, 46.42], [-0.88, 1.59, 44.26], [-5.37, 11.56, 44.01], [-7.63, 8.37, 44.08], [-5.19, 8.56, 43.86], [-7.49, 8.53, 41.59], [-1.23, 1.13, 41.39], [1.08, 4.39, 41.39], [-5.74, 11.13, 41.19], [1.22, 4.52, 39.01], [-7.9, 8.0, 38.81], [-5.6, 11.27, 38.81], [-3.19, 11.48, 38.61], [-5.46, 11.39, 36.42], [0.8, 3.99, 36.22], [3.11, 7.26, 36.22], [-8.33, 7.48, 36.02], [3.18, 7.42, 33.79], [-5.83, 10.89, 33.61], [-8.19, 7.62, 33.54], [-5.75, 7.85, 33.39], [-8.08, 7.8, 31.24], [2.99, 6.7, 30.88], [-5.54, 8.16, 31.03], [-6.35, 10.35, 31.0], [-1.89, 9.95, 46.69], [-4.87, 9.0, 46.87], [-7.21, 5.69, 46.57], [-4.71, 5.97, 46.42], [-7.04, 5.94, 44.26], [-2.29, 9.38, 44.01], [-4.55, 6.2, 44.08], [-2.11, 6.39, 43.86], [-4.41, 6.35, 41.59], [-7.38, 5.48, 41.39], [-5.08, 8.74, 41.39], [-2.67, 8.96, 41.19], [-4.93, 8.87, 39.01], [-4.83, 5.82, 38.81], [-2.52, 9.09, 38.81], [-0.11, 9.31, 38.61], [-2.38, 9.22, 36.42], [-5.35, 8.35, 36.22], [-3.05, 11.61, 36.22], [-5.25, 5.3, 36.02], [-2.92, 11.79, 33.8], [-2.73, 8.82, 33.63], [-5.11, 5.47, 33.54], [-2.6, 5.73, 33.33], [-4.92, 5.66, 31.17], [-3.08, 11.32, 30.42], [-2.53, 5.98, 30.98], [-3.22, 8.19, 31.13]], "relaxed_positions_A": [[-2.31, 10.26, 7.7], [-4.62, 11.57, 6.89], [-4.62, 6.46, 9.31], [-2.31, 8.11, 9.44], [-2.31, 9.79, 11.7], [-4.62, 11.42, 11.7], [-4.62, 13.05, 14.01], [-2.31, 8.16, 14.01], [-2.31, 9.79, 16.32], [-4.62, 11.42, 16.32], [-4.62, 6.53, 18.63], [-2.31, 8.16, 18.63], [-2.31, 9.79, 20.93], [-4.62, 11.42, 20.93], [-4.62, 6.53, 23.24], [-2.31, 8.16, 23.24], [-2.21, 9.65, 25.61], [-4.59, 11.28, 25.45], [-4.64, 7.04, 27.24], [-2.34, 8.32, 28.02], [2.3, 3.73, 7.7], [-0.0, 5.04, 6.89], [-4.62, 12.99, 9.31], [-6.93, 8.11, 9.44], [2.31, 3.26, 11.7], [0.0, 4.9, 11.7], [0.0, 6.53, 14.01], [-6.92, 8.16, 14.01], [2.31, 3.26, 16.32], [0.0, 4.9, 16.32], [0.0, 0.0, 18.63], [-6.92, 8.16, 18.63], [-6.92, 9.79, 20.93], [0.0, 4.9, 20.93], [0.0, 0.0, 23.24], [-6.92, 8.16, 23.24], [2.19, 3.32, 25.53], [-0.02, 5.05, 25.72], [-0.12, 0.43, 27.08], [-7.04, 8.27, 27.9], [-2.31, 3.73, 7.7], [-4.62, 5.04, 6.89], [-0.0, 6.46, 9.31], [2.3, 8.11, 9.44], [-2.31, 3.26, 11.7], [-4.62, 4.9, 11.7], [-4.62, 6.53, 14.01], [2.31, 8.16, 14.01], [-2.31, 3.26, 16.32], [-4.62, 4.9, 16.32], [0.0, 6.53, 18.63], [2.31, 8.16, 18.63], [-2.31, 3.26, 20.93], [-4.62, 4.9, 20.93], [0.0, 6.53, 23.24], [2.31, 8.16, 23.24], [-2.23, 3.3, 25.53], [-4.6, 4.87, 25.52], [-0.03, 6.49, 28.29], [-2.37, 1.76, 27.87], [1.24, 7.87, 46.62], [-1.74, 6.91, 46.8], [-4.08, 3.6, 46.51], [-1.57, 3.89, 46.35], [-3.9, 3.86, 44.19], [0.84, 7.29, 43.94], [-1.41, 4.11, 44.01], [1.03, 4.3, 43.79], [-1.27, 4.26, 41.52], [-4.24, 3.39, 41.32], [-1.94, 6.66, 41.32], [0.47, 6.87, 41.12], [-1.8, 6.78, 38.94], [-1.69, 3.74, 38.74], [0.61, 7.0, 38.74], [3.02, 7.22, 38.54], [0.75, 7.13, 36.35], [-2.22, 6.26, 36.15], [0.09, 9.53, 36.15], [-2.12, 3.21, 35.95], [0.19, 9.69, 33.74], [0.37, 6.66, 33.47], [-1.99, 3.33, 33.54], [0.45, 3.56, 33.28], [-1.88, 3.6, 31.26], [0.0, 9.32, 30.72], [0.57, 3.58, 31.0], [-0.11, 5.95, 30.35], [-4.91, 12.22, 46.62], [1.34, 4.74, 46.8], [-1.0, 1.43, 46.51], [-7.73, 8.24, 46.35], [-0.82, 1.68, 44.19], [-5.31, 11.64, 43.94], [-7.57, 8.46, 44.01], [-5.13, 8.65, 43.79], [-7.43, 8.61, 41.52], [-1.17, 1.21, 41.32], [1.14, 4.48, 41.32], [-5.68, 11.22, 41.12], [1.28, 4.61, 38.94], [-7.84, 8.09, 38.74], [-5.54, 11.35, 38.74], [-3.13, 11.57, 38.54], [-5.4, 11.48, 36.35], [0.86, 4.08, 36.15], [3.17, 7.35, 36.15], [-8.27, 7.56, 35.95], [3.24, 7.5, 33.75], [-5.8, 10.94, 33.6], [-8.17, 7.65, 33.55], [-5.74, 7.87, 33.36], [-8.1, 7.82, 31.23], [3.01, 6.76, 30.9], [-5.55, 8.14, 31.1], [-6.32, 10.34, 31.02], [-1.84, 10.04, 46.62], [-4.82, 9.09, 46.8], [-7.15, 5.78, 46.51], [-4.65, 6.06, 46.35], [-6.98, 6.03, 44.19], [-2.23, 9.47, 43.94], [-4.49, 6.28, 44.01], [-2.05, 6.47, 43.79], [-4.35, 6.44, 41.52], [-7.32, 5.57, 41.32], [-5.02, 8.83, 41.32], [-2.61, 9.05, 41.12], [-4.87, 8.96, 38.94], [-4.77, 5.91, 38.74], [-2.46, 9.18, 38.74], [-0.05, 9.39, 38.54], [-2.32, 9.31, 36.35], [-5.29, 8.43, 36.15], [-2.99, 11.7, 36.15], [-5.19, 5.39, 35.95], [-2.88, 11.85, 33.75], [-2.72, 8.84, 33.61], [-5.1, 5.5, 33.54], [-2.59, 5.75, 33.33], [-4.91, 5.66, 31.16], [-3.12, 11.3, 30.6], [-2.56, 5.95, 31.07], [-3.24, 8.19, 31.12]], "largest_force_eV_per_A": 0.056}, "run_times": ["structure search with the learned potential PET-MAD and D3 (144 atoms): 208 s on 16 vCPUs (AMD EPYC).", "r²SCAN+rVV10 potentials and edges of a bulk crystal in our DFT code, 2 runs (2 to 4 atoms): 4 s each on 16 vCPUs (AMD EPYC).", "HSE06 band edges of a bulk crystal in our DFT code (2 atoms): 9 s on 16 vCPUs (AMD EPYC).", "HSE06 band edges of a bulk crystal in our DFT code (4 atoms): 22 s on 16 vCPUs (AMD EPYC).", "r²SCAN+rVV10 relaxation of a slab in our DFT code, 3 runs (60 to 144 atoms): 98 to 985 s each on 16 vCPUs (Intel Xeon).", "r²SCAN+rVV10 single point of a slab in our DFT code, 3 runs (60 to 144 atoms): 84 to 430 s each on 16 vCPUs (Intel Xeon)."]}